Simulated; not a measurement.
{"material": "Pna2₁ ZnCl₂(010) on P6₃/mmc Sc₂O₂S(0001)", "family": "junctions of semiconductors and insulators", "design": {"substrate": "Sc2O2S", "film": "ZnCl2", "fit": 1}, "method": "One abrupt interface between two stoichiometric slabs in vacuum, at 0 K, with the film strained to the substrate. Each crystal was relaxed beforehand in r²SCAN+rVV10 in VASP. The learned potential PET-MAD ranked its faces and endings, and with D3 chose the arrangement, and but for a ferromagnet set the film's thinning and inner displacements and each slab's far face, which DFT holds as they are. r²SCAN+rVV10 in our DFT code (PAW, 480 eV, dipole correction) relaxed up to 6 Å on each side of the interface, and the same atoms of each slab alone, for up to three pairs of endings. The values are those of the pair with the highest work of separation less what its two cuts cost in the potential. Band edges are those of the unstrained bulk crystals in HSE06, plus any spin–orbit shift from r²SCAN in VASP, lined up by the atoms' potentials in each slab's middle, and followed to the interface along any field there.", "check_against_measurements": {"summary": "The valence offsets were compared with published measurements on 103 pairs, whatever face was measured, and the conduction offsets on 40, many of them derived from measured gaps. They were 0.91 and 0.93 eV off (root mean square). Half of the valence offsets were within 0.38 eV, but 19 missed by over 1 eV, and the worst by 3.9 eV. Sorted afterwards, those with a face that is said to be made neutral by a partly filled plane, or with a warning of a field, did no better than predicting no change, and those with a gap of over 6 eV were about 1.2 eV off. The work and the dipole are unchecked. About a fifth of the library was added after this comparison: most of its magnets, ordered alloys and semimetals, every crystal of over 24 atoms, and those with Pr, Nd or a noble gas.", "properties": {"valence offset": {"bar": "missed, with a mean error in a change of 0.92 eV, against a bar of 0.35 and 1.76 for predicting no change", "least_change_taken_as_resolved": "0.95 eV"}, "conduction offset": {"bar": "missed, with a mean error in a change of 0.70 eV, against a bar of 0.35 and 1.42 for predicting no change", "least_change_taken_as_resolved": "0.95 eV"}}}, "known_limit": "Where a line on other endings gives only their values, their warnings weren't printed. Such an ending may have a field, charge in its bands, next to no gap or rearranged atoms, as about half of those in a test of junctions did.", "warnings": ["Nothing tests whether the two crystals would react, or whether this interface could be grown. Other faces, endings or oxygen contents can give very different values."], "caution": "Some of these results are doubtful; see the notes after them.", "substrate": {"formula": "Sc2O2S", "space_group": "P6_3/mmc", "lattice_lengths_A": [3.527, 3.527, 12.538], "face": "(0001)", "cells_in_the_ending": 1, "outer_planes_before_relaxing": "O, Sc at 0.5 Å, S at 2.3 Å", "hse06_gap_eV": 3.24, "spin_orbit_coupling_included": false, "bare_ionisation_energy_eV": 5.94, "bare_electron_affinity_eV": 2.7}, "film": {"formula": "ZnCl2", "space_group": "Pna2_1", "lattice_lengths_A": [6.367, 7.531, 6.056], "face": "(010)", "cells_in_the_ending": 1, "outer_planes_before_relaxing": "ZnCl₂, ZnCl₂ at 1.9 Å", "hse06_gap_eV": 5.57, "spin_orbit_coupling_included": true, "bare_ionisation_energy_eV": 9.36, "bare_electron_affinity_eV": 3.79}, "fit": "3 cells of ZnCl₂(010) on 10 of Sc₂O₂S(0001), with [100] along [1-100], in 107.8 Å² and 240 atoms; the film is strained by −2.9% and −4.0% in the plane and +5.1% along its normal", "values": {"valence_offset_eV": -1.71, "conduction_offset_eV": 0.61, "work_of_separation_J_per_m2": 0.48, "shortest_distance_across_A": 1.98, "interface_dipole_eV": 1.71, "alignment": "straddling (type I), with the lower conduction edge in Sc₂O₂S and the higher valence edge in Sc₂O₂S"}, "standard_errors": {"work_of_separation_J_per_m2": 0.02, "valence_offset_eV": 0.06, "conduction_offset_eV": 0.06, "interface_dipole_eV": 0.16, "shortest_distance_across_A": 0.01}, "definitions": {"valence_offset_eV": "The film's valence edge less the substrate's.", "conduction_offset_eV": "The film's conduction edge less the substrate's.", "work_of_separation_J_per_m2": "The energy to part the interface into two relaxed slabs, with the film still strained.", "shortest_distance_across_A": "The shortest distance between an atom of the substrate and one of the film.", "interface_dipole_eV": "How far joining raises the film's levels against the substrate's, from where a common vacuum level puts them.", "standard_errors": "Rough allowances for tied endings, a field in a slab or charge in r²SCAN's bands. They aren't statistical, and leave out the method's own error."}, "search": ["the learned potential PET-MAD, with D3's dispersion, relaxed 32 placings of 2 pairs of endings, and has a work of separation of 0.53 J/m² for this one", "Sc₂O₂S ends, before relaxing and in one cell of its face, in O, Sc at 0.5 Å, S at 2.3 Å", "ZnCl₂ ends, before relaxing and in one cell of its face, in ZnCl₂, ZnCl₂ at 1.9 Å"], "other_endings": ["in the same DFT with ZnCl₂ ending in another arrangement of the same planes, which ranks 0.02 J/m² behind: valence offset −1.83 eV, conduction offset +0.50 eV, dipole +1.38 eV and work of separation 0.44 J/m²", "another pair of endings ties with the first, in this ranking or in the potential's alone, so its values could have come first"], "bonding": "shortest distance across 1.98 Å (Zn–O, the film's atom first); contacts within 1.17 times their covalent radii and 0.7 Å of both atoms' shortest: Zn–O 1.9 per nm² at 1.98–1.99 Å, Cl–Sc 4.6 per nm² at 2.60–3.05 Å", "structure": {"cell_A": [[0.0, 6.11, 0.0], [-17.637, 0.0, 0.0], [0.0, 0.0, 51.2]], "symbols": "O Sc S Sc O O Sc S Sc O O Sc S Sc O O Sc S Sc O O Sc S Sc O O Sc S Sc O O Sc S Sc O O Sc S Sc O O Sc S Sc O O Sc S Sc O O Sc S Sc O O Sc S Sc O O Sc S Sc O O Sc S Sc O O Sc S Sc O O Sc S Sc O O Sc S Sc O O Sc S Sc O O Sc S Sc O O Sc S Sc O O Sc S Sc O O Sc S Sc O O Sc S Sc O O Sc S Sc O O Sc S Sc O O Sc S Sc O O Sc S Sc O O Sc S Sc O O Sc S Sc O O Sc S Sc O Zn Cl Cl Cl Cl Zn Zn Cl Cl Cl Cl Zn Zn Cl Cl Cl Cl Zn Zn Cl Cl Cl Cl Zn Zn Cl Cl Cl Cl Zn Zn Cl Cl Cl Cl Zn Zn Cl Cl Cl Cl Zn Zn Cl Cl Cl Cl Zn Zn Cl Cl Cl Cl Zn Zn Cl Cl Cl Cl Zn Zn Cl Cl Cl Cl Zn Zn Cl Cl Cl Cl Zn Zn Cl Cl Cl Cl Zn Zn Cl Cl Cl Cl Zn Zn Cl Cl Cl Cl Zn", "substrate_atoms": 150, "positions_from_the_learned_potential_A": [[-14.11, 2.04, 6.51], [-12.35, 1.02, 7.08], [-14.11, 6.11, 8.87], [-12.35, 1.02, 10.65], [-14.11, 2.04, 11.17], [-12.35, 1.02, 12.8], [-14.11, 2.04, 13.32], [-14.11, -0.0, 15.12], [-14.11, 2.04, 16.91], [-12.35, 1.02, 17.43], [-14.1, 2.03, 19.08], [-12.34, 1.01, 19.6], [-14.12, 6.06, 21.45], [-12.32, 1.01, 23.21], [-14.16, 1.99, 23.7], [-15.88, 5.09, 6.51], [-14.11, 4.07, 7.08], [-15.88, 3.05, 8.87], [-14.11, 4.07, 10.65], [-15.88, 5.09, 11.17], [-14.11, 4.07, 12.8], [-15.87, 5.09, 13.32], [-15.87, 3.05, 15.12], [-15.87, 5.09, 16.91], [-14.11, 4.07, 17.43], [-15.86, 5.09, 19.06], [-14.1, 4.07, 19.59], [-15.85, 3.08, 21.37], [-14.09, 4.01, 23.28], [-16.05, 5.11, 23.87], [-10.58, 2.04, 6.51], [-8.82, 1.02, 7.08], [-10.59, 6.11, 8.87], [-8.82, 1.02, 10.65], [-10.59, 2.04, 11.17], [-8.82, 1.02, 12.8], [-10.58, 2.04, 13.32], [-10.58, -0.0, 15.12], [-10.58, 2.04, 16.91], [-8.82, 1.02, 17.43], [-10.6, 2.03, 19.07], [-8.82, 1.02, 19.57], [-10.61, 6.07, 21.37], [-8.8, 1.02, 23.06], [-10.55, 1.96, 23.61], [-12.35, 5.09, 6.51], [-10.59, 4.07, 7.08], [-12.35, 3.05, 8.87], [-10.59, 4.07, 10.65], [-12.35, 5.09, 11.17], [-10.58, 4.07, 12.8], [-12.35, 5.09, 13.32], [-12.35, 3.05, 15.12], [-12.35, 5.09, 16.91], [-10.58, 4.07, 17.43], [-12.36, 5.09, 19.07], [-10.59, 4.08, 19.59], [-12.36, 3.06, 21.44], [-10.48, 4.03, 23.28], [-12.31, 5.05, 23.89], [-7.06, 2.04, 6.51], [-5.3, 1.02, 7.08], [-7.06, 6.11, 8.87], [-5.29, 1.02, 10.65], [-7.06, 2.04, 11.17], [-5.29, 1.02, 12.8], [-7.05, 2.04, 13.32], [-7.05, -0.0, 15.12], [-7.05, 2.04, 16.91], [-5.29, 1.02, 17.43], [-7.05, 2.04, 19.06], [-5.29, 1.02, 19.58], [-7.01, 0.01, 21.33], [-5.31, 1.09, 23.19], [-7.09, 2.09, 23.62], [-8.82, 5.09, 6.51], [-7.06, 4.07, 7.08], [-8.82, 3.05, 8.87], [-7.06, 4.07, 10.65], [-8.82, 5.09, 11.17], [-7.05, 4.07, 12.8], [-8.82, 5.09, 13.32], [-8.82, 3.05, 15.12], [-8.82, 5.09, 16.91], [-7.05, 4.07, 17.43], [-8.82, 5.1, 19.06], [-7.05, 4.08, 19.56], [-8.84, 3.06, 21.32], [-7.08, 4.07, 23.03], [-8.7, 5.15, 23.58], [-3.53, 2.04, 6.51], [-1.77, 1.02, 7.08], [-3.53, 6.11, 8.87], [-1.77, 1.02, 10.65], [-3.53, 2.04, 11.17], [-1.76, 1.02, 12.8], [-3.53, 2.04, 13.32], [-3.53, -0.0, 15.12], [-3.53, 2.04, 16.91], [-1.76, 1.02, 17.43], [-3.53, 2.03, 19.06], [-1.77, 1.02, 19.56], [-3.56, 6.09, 21.4], [-1.77, 1.02, 23.09], [-3.51, 2.0, 23.68], [-5.29, 5.09, 6.51], [-3.53, 4.07, 7.08], [-5.3, 3.05, 8.87], [-3.53, 4.07, 10.65], [-5.3, 5.09, 11.17], [-3.53, 4.07, 12.8], [-5.29, 5.09, 13.32], [-5.29, 3.05, 15.12], [-5.29, 5.09, 16.91], [-3.53, 4.07, 17.43], [-5.29, 5.09, 19.05], [-3.54, 4.08, 19.58], [-5.26, 3.06, 21.38], [-3.46, 4.05, 23.31], [-5.37, 5.03, 23.86], [-0.0, 2.04, 6.51], [-15.88, 1.02, 7.08], [-0.0, 6.11, 8.87], [-15.88, 1.02, 10.65], [-0.0, 2.04, 11.17], [-15.87, 1.02, 12.8], [-0.0, 2.04, 13.32], [0.0, 0.0, 15.12], [-0.0, 2.04, 16.91], [-15.87, 1.02, 17.43], [-17.63, 2.04, 19.06], [-15.87, 1.02, 19.57], [-17.62, 0.02, 21.31], [-15.91, 1.08, 23.1], [-0.02, 2.1, 23.59], [-1.77, 5.09, 6.51], [-0.0, 4.07, 7.08], [-1.77, 3.05, 8.87], [-0.0, 4.07, 10.65], [-1.77, 5.09, 11.17], [-0.0, 4.07, 12.8], [-1.76, 5.09, 13.32], [-1.76, 3.05, 15.12], [-1.76, 5.09, 16.91], [-0.0, 4.07, 17.43], [-1.77, 5.1, 19.06], [-0.0, 4.08, 19.55], [-1.8, 3.06, 21.33], [-0.06, 4.07, 23.0], [-1.68, 5.13, 23.61], [-4.84, 2.06, 43.78], [-3.18, 1.17, 44.69], [-5.96, 3.98, 44.06], [-6.04, 1.02, 42.15], [-3.08, 4.62, 42.07], [-5.35, 5.0, 42.1], [-8.28, 3.78, 40.08], [-6.01, 4.01, 40.16], [-3.08, 1.62, 40.02], [-3.08, 4.68, 38.11], [-5.98, 0.82, 38.06], [-8.25, 0.72, 38.07], [-5.32, 1.74, 36.1], [-3.05, 1.64, 36.12], [-6.02, 3.88, 36.06], [-6.02, 0.83, 34.15], [-3.04, 4.69, 34.1], [-5.31, 4.79, 34.11], [-8.25, 3.77, 32.15], [-5.98, 3.87, 32.16], [-3.08, 1.62, 32.1], [-3.05, 4.67, 30.17], [-6.05, 1.02, 29.94], [-8.32, 0.75, 30.1], [-5.31, 2.09, 28.09], [-3.06, 1.7, 28.19], [-6.36, 4.04, 27.63], [-5.81, 1.05, 26.07], [-3.18, 4.18, 25.93], [-5.26, 4.95, 25.85], [-10.72, 2.06, 43.78], [-9.05, 1.17, 44.69], [-11.84, 3.98, 44.06], [-11.92, 1.02, 42.15], [-8.96, 4.62, 42.07], [-11.23, 5.0, 42.1], [-14.16, 3.78, 40.08], [-11.89, 4.01, 40.16], [-8.96, 1.62, 40.02], [-8.96, 4.68, 38.11], [-11.86, 0.82, 38.06], [-14.13, 0.72, 38.07], [-11.2, 1.74, 36.1], [-8.92, 1.64, 36.12], [-11.9, 3.88, 36.06], [-11.9, 0.83, 34.15], [-8.92, 4.69, 34.1], [-11.19, 4.79, 34.11], [-14.13, 3.77, 32.15], [-11.86, 3.87, 32.16], [-8.96, 1.62, 32.1], [-8.91, 4.67, 30.19], [-11.84, 0.95, 30.11], [-14.07, 0.67, 30.2], [-11.25, 2.06, 28.18], [-9.03, 1.53, 28.09], [-12.01, 4.14, 28.39], [-12.16, 1.1, 26.22], [-10.04, 3.97, 25.82], [-12.06, 4.93, 26.07], [-16.6, 2.06, 43.78], [-14.93, 1.17, 44.69], [-0.08, 3.98, 44.06], [-0.16, 1.02, 42.15], [-14.84, 4.62, 42.07], [-17.11, 5.0, 42.1], [-2.4, 3.78, 40.08], [-0.13, 4.01, 40.16], [-14.84, 1.62, 40.02], [-14.84, 4.68, 38.11], [-0.1, 0.82, 38.06], [-2.37, 0.72, 38.07], [-17.07, 1.74, 36.1], [-14.8, 1.64, 36.12], [-0.14, 3.88, 36.06], [-0.14, 0.83, 34.15], [-14.8, 4.69, 34.1], [-17.07, 4.79, 34.11], [-2.37, 3.77, 32.15], [-0.1, 3.87, 32.16], [-14.84, 1.62, 32.1], [-14.93, 4.68, 30.25], [-0.14, 0.97, 30.04], [-2.42, 0.74, 30.13], [-16.99, 1.87, 28.15], [-14.77, 1.5, 28.21], [-17.55, 3.97, 27.53], [-17.54, 0.79, 26.19], [-14.28, 4.02, 26.03], [-16.35, 5.0, 25.83]], "relaxed_positions_A": [[-14.11, 2.04, 6.51], [-12.35, 1.02, 7.08], [-14.11, 6.11, 8.87], [-12.35, 1.02, 10.65], [-14.11, 2.04, 11.17], [-12.35, 1.02, 12.8], [-14.11, 2.04, 13.32], [-14.11, 0.0, 15.12], [-14.11, 2.04, 16.91], [-12.35, 1.02, 17.43], [-14.1, 2.03, 19.07], [-12.34, 1.01, 19.6], [-14.12, 6.07, 21.45], [-12.32, 1.01, 23.2], [-14.15, 2.0, 23.7], [-15.88, 5.09, 6.51], [-14.11, 4.07, 7.08], [-15.88, 3.05, 8.87], [-14.11, 4.07, 10.65], [-15.88, 5.09, 11.17], [-14.11, 4.07, 12.8], [-15.87, 5.09, 13.32], [-15.87, 3.05, 15.12], [-15.87, 5.09, 16.91], [-14.11, 4.07, 17.43], [-15.86, 5.09, 19.06], [-14.1, 4.07, 19.59], [-15.85, 3.08, 21.37], [-14.08, 4.01, 23.27], [-16.05, 5.11, 23.88], [-10.58, 2.04, 6.51], [-8.82, 1.02, 7.08], [-10.59, 6.11, 8.87], [-8.82, 1.02, 10.65], [-10.59, 2.04, 11.17], [-8.82, 1.02, 12.8], [-10.58, 2.04, 13.32], [-10.58, 0.0, 15.12], [-10.58, 2.04, 16.91], [-8.82, 1.02, 17.43], [-10.6, 2.03, 19.06], [-8.82, 1.02, 19.57], [-10.61, 6.08, 21.37], [-8.8, 1.01, 23.07], [-10.55, 1.96, 23.62], [-12.35, 5.09, 6.51], [-10.59, 4.07, 7.08], [-12.35, 3.05, 8.87], [-10.59, 4.07, 10.65], [-12.35, 5.09, 11.17], [-10.58, 4.07, 12.8], [-12.35, 5.09, 13.32], [-12.35, 3.05, 15.12], [-12.35, 5.09, 16.91], [-10.58, 4.07, 17.43], [-12.36, 5.09, 19.07], [-10.59, 4.08, 19.59], [-12.36, 3.06, 21.43], [-10.49, 4.03, 23.28], [-12.32, 5.05, 23.89], [-7.06, 2.04, 6.51], [-5.3, 1.02, 7.08], [-7.06, 6.11, 8.87], [-5.29, 1.02, 10.65], [-7.06, 2.04, 11.17], [-5.29, 1.02, 12.8], [-7.05, 2.04, 13.32], [-7.05, 0.0, 15.12], [-7.05, 2.04, 16.91], [-5.29, 1.02, 17.43], [-7.05, 2.04, 19.05], [-5.29, 1.02, 19.57], [-7.01, 0.01, 21.33], [-5.31, 1.09, 23.18], [-7.08, 2.09, 23.62], [-8.82, 5.09, 6.51], [-7.06, 4.07, 7.08], [-8.82, 3.05, 8.87], [-7.06, 4.07, 10.65], [-8.82, 5.09, 11.17], [-7.05, 4.07, 12.8], [-8.82, 5.09, 13.32], [-8.82, 3.05, 15.12], [-8.82, 5.09, 16.91], [-7.05, 4.07, 17.43], [-8.82, 5.1, 19.05], [-7.05, 4.07, 19.56], [-8.83, 3.06, 21.32], [-7.08, 4.07, 23.05], [-8.72, 5.14, 23.59], [-3.53, 2.04, 6.51], [-1.77, 1.02, 7.08], [-3.53, 6.11, 8.87], [-1.77, 1.02, 10.65], [-3.53, 2.04, 11.17], [-1.76, 1.02, 12.8], [-3.53, 2.04, 13.32], [-3.53, 0.0, 15.12], [-3.53, 2.04, 16.91], [-1.76, 1.02, 17.43], [-3.53, 2.03, 19.05], [-1.77, 1.02, 19.57], [-3.55, 6.09, 21.4], [-1.77, 1.02, 23.1], [-3.52, 2.0, 23.68], [-5.29, 5.09, 6.51], [-3.53, 4.07, 7.08], [-5.3, 3.05, 8.87], [-3.53, 4.07, 10.65], [-5.3, 5.09, 11.17], [-3.53, 4.07, 12.8], [-5.29, 5.09, 13.32], [-5.29, 3.05, 15.12], [-5.29, 5.09, 16.91], [-3.53, 4.07, 17.43], [-5.29, 5.09, 19.05], [-3.53, 4.08, 19.58], [-5.26, 3.07, 21.38], [-3.46, 4.05, 23.31], [-5.36, 5.04, 23.87], [-0.0, 2.04, 6.51], [-15.88, 1.02, 7.08], [-0.0, 6.11, 8.87], [-15.88, 1.02, 10.65], [-0.0, 2.04, 11.17], [-15.87, 1.02, 12.8], [0.0, 2.04, 13.32], [0.0, 0.0, 15.12], [0.0, 2.04, 16.91], [-15.87, 1.02, 17.43], [-17.63, 2.04, 19.05], [-15.87, 1.01, 19.57], [-17.62, 0.02, 21.32], [-15.91, 1.09, 23.11], [-0.02, 2.1, 23.59], [-1.77, 5.09, 6.51], [-0.0, 4.07, 7.08], [-1.77, 3.05, 8.87], [-0.0, 4.07, 10.65], [-1.77, 5.09, 11.17], [0.0, 4.07, 12.8], [-1.76, 5.09, 13.32], [-1.76, 3.05, 15.12], [-1.76, 5.09, 16.91], [0.0, 4.07, 17.43], [-1.77, 5.1, 19.05], [-0.0, 4.08, 19.55], [-1.8, 3.06, 21.33], [-0.06, 4.07, 23.01], [-1.69, 5.13, 23.61], [-4.85, 2.07, 43.76], [-3.18, 1.18, 44.68], [-5.96, 3.99, 44.04], [-6.04, 1.03, 42.14], [-3.09, 4.63, 42.06], [-5.35, 5.01, 42.09], [-8.28, 3.79, 40.07], [-6.01, 4.02, 40.15], [-3.08, 1.62, 40.0], [-3.08, 4.69, 38.1], [-5.98, 0.82, 38.04], [-8.25, 0.73, 38.05], [-5.32, 1.74, 36.09], [-3.05, 1.65, 36.1], [-6.02, 3.89, 36.05], [-6.02, 0.84, 34.14], [-3.04, 4.7, 34.09], [-5.31, 4.8, 34.1], [-8.25, 3.78, 32.14], [-5.98, 3.88, 32.15], [-3.08, 1.63, 32.09], [-3.06, 4.68, 30.16], [-6.04, 1.03, 29.95], [-8.32, 0.76, 30.09], [-5.3, 2.09, 28.09], [-3.06, 1.71, 28.19], [-6.34, 4.05, 27.64], [-5.83, 1.05, 26.09], [-3.17, 4.19, 25.96], [-5.24, 4.97, 25.86], [-10.72, 2.07, 43.76], [-9.06, 1.18, 44.68], [-11.84, 3.99, 44.04], [-11.92, 1.03, 42.14], [-8.96, 4.63, 42.06], [-11.23, 5.01, 42.09], [-14.16, 3.79, 40.07], [-11.89, 4.02, 40.15], [-8.96, 1.62, 40.0], [-8.96, 4.69, 38.1], [-11.86, 0.82, 38.04], [-14.13, 0.73, 38.05], [-11.2, 1.74, 36.09], [-8.92, 1.65, 36.1], [-11.9, 3.89, 36.05], [-11.9, 0.84, 34.14], [-8.92, 4.7, 34.09], [-11.19, 4.8, 34.1], [-14.13, 3.78, 32.14], [-11.86, 3.88, 32.15], [-8.96, 1.63, 32.09], [-8.91, 4.67, 30.17], [-11.83, 0.94, 30.12], [-14.06, 0.66, 30.2], [-11.25, 2.06, 28.18], [-9.03, 1.55, 28.1], [-12.01, 4.14, 28.41], [-12.15, 1.09, 26.25], [-10.06, 3.96, 25.84], [-12.07, 4.92, 26.07], [-16.6, 2.07, 43.76], [-14.93, 1.18, 44.68], [-0.08, 3.99, 44.04], [-0.16, 1.03, 42.14], [-14.84, 4.63, 42.06], [-17.11, 5.01, 42.09], [-2.4, 3.79, 40.07], [-0.13, 4.02, 40.15], [-14.84, 1.62, 40.0], [-14.84, 4.69, 38.1], [-0.1, 0.82, 38.04], [-2.37, 0.73, 38.05], [-17.08, 1.74, 36.09], [-14.8, 1.65, 36.1], [-0.14, 3.89, 36.05], [-0.14, 0.84, 34.14], [-14.8, 4.7, 34.09], [-17.07, 4.8, 34.1], [-2.37, 3.78, 32.14], [-0.1, 3.88, 32.15], [-14.84, 1.63, 32.09], [-14.94, 4.68, 30.24], [-0.14, 0.97, 30.05], [-2.42, 0.74, 30.12], [-17.0, 1.86, 28.14], [-14.77, 1.51, 28.23], [-17.54, 3.95, 27.53], [-17.54, 0.78, 26.2], [-14.27, 4.03, 26.04], [-16.33, 5.0, 25.84]], "largest_force_eV_per_A": 0.018}, "notes_on_the_results": {"warnings": ["The interface has rearranged, moving an atom of Cl in ZnCl₂ by 1.4 Å. The work includes that, and another search could end elsewhere."]}, "run_times": ["structure search with the learned potential PET-MAD and D3 (240 atoms): 548 s on 16 vCPUs (AMD EPYC).", "r²SCAN+rVV10 potentials and edges of a bulk crystal in our DFT code, 2 runs (10 to 12 atoms): 7 s each on 16 vCPUs (AMD EPYC, Intel Xeon).", "HSE06 band edges of a bulk crystal in our DFT code, 2 runs (10 to 12 atoms): 10 to 11 s each on 16 vCPUs (AMD EPYC).", "r²SCAN+rVV10 relaxation of a slab in our DFT code, 2 runs (240 atoms): 273 to 481 s each on 60 vCPUs (AMD EPYC).", "r²SCAN+rVV10 single point of a slab in our DFT code, 2 runs (240 atoms): 167 to 175 s each on 60 vCPUs (AMD EPYC).", "r²SCAN+rVV10 relaxation of a slab in our DFT code, 3 runs (90 to 150 atoms): 117 to 194 s each on 16 vCPUs (AMD EPYC).", "r²SCAN+rVV10 single point of a slab in our DFT code, 3 runs (90 to 150 atoms): 52 to 116 s each on 16 vCPUs (AMD EPYC, Intel Xeon)."]}